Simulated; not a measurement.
{"material": "amorphous Si₇₇Y₂₃ oxynitride with 37% N", "family": "silicate, aluminate and oxynitride glasses", "design": {"Al": 0, "Mg": 0, "Sr": 0, "La": 0, "Y": 23, "Sc": 0, "Ta": 0, "Ti": 0, "nitrogen": 37}, "nominal_atomic_percent": {"Si": 29.72, "Y": 8.88, "O": 38.68, "N": 22.72}, "method": "One small cell of this glass, which a learned potential quenched from the melt. r²SCAN in the DFT code relaxed the atoms without spin, in a cell whose volume the potential had set, and HSE06 was run on the result. A gap lies between a cell's highest filled and lowest empty levels at Γ, so tail and defect states count. The formation energy is from the elements' crystals and O₂ and N₂ molecules, with no correction. The quench is many orders of magnitude faster than any real melt's, and the glass has no hydrogen or pores, so a deposited film may be denser or lighter. This composition may crystallise, unmix or lose nitrogen when it is really melted.", "check_against_measurements": "None of these values has been checked against measurements.", "atoms_in_the_cell": {"N": 19, "O": 32, "Si": 25, "Y": 7}, "shows_crystalline_order": false, "formation_energy_ev_per_atom": -2.375, "r2scan_gap_ev": 3.713, "hse06_gap_ev": 4.63, "relaxation": {"converged": true, "steps": 7, "energy_change_ev": -0.114, "largest_force_left_ev_per_angstrom": 0.043}, "structure_from_the_learned_potential": {"cubic_cell_side_angstrom": 10.241, "positions_angstrom": {"N": [[2.057, 5.041, 7.921], [5.705, 1.864, 4.125], [3.304, 8.227, 3.901], [2.183, 2.809, 6.275], [1.403, 8.217, 0.508], [4.787, 5.339, 7.299], [6.433, 3.205, 0.567], [5.526, 6.552, 4.861], [1.169, 2.992, 9.507], [2.759, 5.799, 5.36], [4.212, 4.675, 9.903], [7.952, 0.396, 4.722], [0.415, 1.219, 4.508], [6.775, 6.224, 9.383], [3.25, 0.806, 4.477], [1.064, 6.472, 3.015], [9.645, 9.679, 6.575], [5.536, 9.428, 4.968], [0.283, 2.37, 1.948]], "O": [[8.237, 5.257, 4.533], [4.175, 3.079, 2.038], [4.296, 10.065, 2.165], [9.695, 5.02, 8.581], [6.911, 1.187, 8.972], [8.463, 4.88, 1.58], [9.75, 9.92, 2.11], [3.281, 6.541, 1.545], [0.958, 5.6, 0.34], [1.814, 0.083, 2.47], [1.143, 8.002, 5.372], [6.12, 4.42, 2.851], [7.779, 7.874, 5.094], [7.048, 3.743, 8.203], [5.795, 8.026, 2.629], [0.34, 0.509, 10.031], [3.122, 9.729, 9.026], [7.928, 2.578, 2.865], [6.881, 0.251, 2.176], [9.044, 1.972, 6.713], [0.398, 4.622, 5.501], [7.322, 5.772, 6.747], [1.875, 0.183, 6.609], [4.288, 1.94, 9.727], [7.017, 9.423, 7.215], [4.659, 1.069, 6.795], [8.855, 2.416, 9.863], [5.722, 8.935, 0.242], [9.06, 8.658, 10.079], [1.236, 8.257, 8.013], [3.448, 7.106, 9.085], [4.509, 4.027, 4.783]], "Si": [[7.148, 1.236, 3.466], [7.28, 2.669, 9.462], [4.655, 3.231, 0.417], [0.442, 0.915, 2.782], [1.874, 4.498, 6.22], [3.595, 5.463, 8.558], [0.951, 4.614, 9.176], [5.003, 8.016, 4.13], [0.067, 9.329, 0.681], [4.81, 0.787, 5.202], [3.113, 9.855, 3.258], [5.029, 3.305, 3.441], [7.234, 6.352, 5.181], [4.418, 5.447, 5.584], [2.031, 7.063, 4.345], [7.294, 3.793, 1.909], [0.925, 9.029, 6.594], [5.721, 9.46, 1.754], [6.365, 5.331, 8.057], [1.711, 6.709, 1.443], [1.929, 1.397, 5.395], [9.362, 0.798, 5.603], [0.136, 2.176, 0.289], [2.323, 8.341, 9.242], [7.165, 9.317, 5.585]], "Y": [[8.892, 4.126, 6.685], [10.004, 4.553, 3.269], [2.638, 1.701, 8.326], [5.297, 10.065, 8.558], [5.159, 6.643, 0.652], [8.8, 6.393, 10.092], [8.727, 0.058, 8.466]]}}, "structure_relaxed_by_dft": {"cubic_cell_side_angstrom": 10.241, "positions_angstrom": {"N": [[2.058, 5.005, 7.926], [5.693, 1.864, 4.118], [3.322, 8.21, 3.852], [2.198, 2.819, 6.246], [1.391, 8.207, 0.483], [4.775, 5.339, 7.287], [6.428, 3.209, 0.588], [5.529, 6.546, 4.853], [1.163, 2.976, 9.51], [2.742, 5.803, 5.355], [4.213, 4.68, 9.898], [7.949, 0.391, 4.731], [0.432, 1.187, 4.504], [6.777, 6.234, 9.382], [3.248, 0.783, 4.478], [1.069, 6.475, 3.005], [9.633, 9.673, 6.562], [5.547, 9.43, 4.955], [0.299, 2.354, 1.953]], "O": [[8.237, 5.249, 4.569], [4.16, 3.094, 2.038], [4.329, 10.085, 2.173], [9.702, 5.021, 8.589], [6.946, 1.211, 8.966], [8.476, 4.862, 1.631], [9.757, 9.902, 2.116], [3.276, 6.555, 1.532], [0.956, 5.572, 0.354], [1.827, 0.054, 2.445], [1.168, 8.051, 5.335], [6.141, 4.402, 2.873], [7.782, 7.87, 5.123], [7.042, 3.752, 8.218], [5.81, 8.011, 2.614], [0.284, 0.501, 10.023], [3.11, 9.742, 9.027], [7.946, 2.556, 2.883], [6.904, 0.247, 2.183], [9.054, 1.982, 6.681], [0.389, 4.618, 5.516], [7.3, 5.781, 6.764], [1.855, 0.213, 6.622], [4.304, 1.937, 9.728], [6.984, 9.42, 7.224], [4.666, 1.071, 6.792], [8.852, 2.495, 9.902], [5.743, 8.946, 0.24], [9.048, 8.629, 10.101], [1.239, 8.255, 7.986], [3.439, 7.106, 9.067], [4.483, 4.03, 4.767]], "Si": [[7.14, 1.231, 3.479], [7.288, 2.687, 9.481], [4.648, 3.235, 0.423], [0.46, 0.897, 2.781], [1.867, 4.495, 6.223], [3.587, 5.456, 8.552], [0.951, 4.602, 9.189], [5.011, 8.016, 4.119], [0.055, 9.317, 0.682], [4.802, 0.787, 5.202], [3.132, 9.859, 3.238], [5.021, 3.309, 3.432], [7.231, 6.352, 5.201], [4.404, 5.454, 5.568], [2.046, 7.082, 4.337], [7.305, 3.767, 1.935], [0.926, 9.043, 6.583], [5.747, 9.456, 1.759], [6.345, 5.324, 8.068], [1.712, 6.708, 1.422], [1.941, 1.393, 5.388], [9.369, 0.798, 5.588], [0.125, 2.161, 0.293], [2.317, 8.35, 9.221], [7.167, 9.32, 5.594]], "Y": [[8.868, 4.128, 6.682], [10.053, 4.566, 3.274], [2.626, 1.74, 8.303], [5.279, 10.153, 8.592], [5.144, 6.667, 0.654], [8.778, 6.361, 10.107], [8.709, 0.001, 8.462]]}}, "run_times": ["a learned potential's quench at 7 K/ps in LAMMPS, 4 melts to a run, 4 runs (399 atoms): 5,971 to 6,051 s each on 4 vCPUs (AMD EPYC).", "a learned potential's quench of 6 small cells in LAMMPS (83 atoms): 308 s on 4 vCPUs (AMD EPYC).", "r²SCAN relaxation, 6 runs (80 to 83 atoms): 28 to 69 s each on 16 vCPUs (AMD EPYC, Intel Xeon).", "r²SCAN single point, 6 runs (80 to 83 atoms): 8 to 12 s each on 16 vCPUs (AMD EPYC).", "HSE06 single point, 6 runs (80 to 83 atoms): 16 to 21 s each on 16 vCPUs (AMD EPYC)."]}